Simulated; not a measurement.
{"formula": "K3PbS3", "space_group": "C2/m", "property": "Bader charges", "method": {"name": "r²SCAN+rVV10, with Bader's analysis of the density", "program": "our DFT code", "known_error": "In our tests on over 100 crystals, our DFT code's and VASP's mean charges of an element differed by 0.01 e in the median, and by about 0.3 e at most, in perchlorates, where our DFT code's match a calculation with all the electrons."}, "notes": ["A Bader charge is not an oxidation state: in a salt it's usually smaller, and in an alloy it also counts how the atoms share the space.", "Our own script averages the atoms' charges, and gives any maximum of the density on a bond between two like atoms of a non-metal or metalloid to those atoms.", "The values leave out spin–orbit coupling."], "caution": "The crystal's structure or ground state is in some doubt; see the notes after the results.", "values": {"mean_charges_e": {"K": 0.82, "Pb": 0.86, "S": -1.11}, "mean_basin_volumes_Å3": {"K": 23.2, "Pb": 25.1, "S": 40.8}}, "structure": {"cell": {"a": 8.942, "b": 12.702, "c": 8.635, "beta": 116.72}, "sites": [["K", "4e", 0.25, 0.25, 0], ["K", "4h", 0, 0.1642, 0.5], ["K", "4i", 0.2933, 0, 0.3213], ["Pb", "4i", 0.3683, 0, 0.8262], ["S", "4i", 0.0975, 0, 0.8429], ["S", "8j", 0.098, 0.3395, 0.3186]], "relaxed_in": "r²SCAN+rVV10", "starting_structure": "a guess, made by putting other elements into another crystal's structure, and relaxing or resizing it with learned potentials"}, "ground_state": {"method": "r²SCAN+rVV10", "program": "our DFT code", "energy_above_hull_meV_per_atom": 55, "magnetic_order": "none"}, "notes_on_the_results": {"notes": ["The remaining notes are on the crystal's structure and ground state.", "Spin–orbit coupling narrows the gap in r²SCAN+rVV10 little, if at all. In our tests on such compounds of Pb, Bi or Po, that gap was typically 20 to 30% narrower than HSE06's, which may itself be too wide."]}, "run_times": {"this_property": ["Our DFT code, r²SCAN+rVV10 single point with Bader charges (14 atoms, 84 k-points): 15 s on 16 vCPUs (Intel Xeon)."]}}